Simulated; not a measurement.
{"series": "Thermal ALD on NiAl(110) from Ni(acac)2", "what_changes": "the co-reactant", "about": "These values are gathered from the members' own records, and the series may have further members that aren't given here. A pair of members is compared in the methods that have both. The methods disagree on it if two put it in opposite orders, each by more than any stated margin, and it's otherwise too close to tell if one is within that margin. Signs are counted likewise. A percentage is null where the mean size is within the margin. Agreement between methods doesn't show that they're right.", "quantities": [{"quantity": "the width of the film's window of self-limited growth up to 400 °C, in K (25 for each temperature in it)", "methods_and_checks": ["Our own mean-field simulations of thermal ALD on one face of the film, every 25 °C from 50 to 650 °C, with rate constants from plane-wave DFT: rev-vdW-DF2's structures and vibrations, and each functional's single points. Doses are 10 Pa of the precursor for 2 s and 100 Pa of each co-reactant for 10 s. optB88-vdW is close kin to rev-vdW-DF2, and RPBE has no dispersion, which can give a molecule a false barrier to landing. The model has only the film's own surface and buries free carbon only where a quantity says so, so it can miss the decomposition that ends a real window. It assumes that by-products never return, so that an uphill cycle can run, that a dose of Si or B limits itself, and that just one layer of a compound film can react in a cycle, and mixes freely. It also assumes that H and a co-reactant's own species don't crowd the precursor's, though in DFT's layers they do. Many windows rest on that, so a note gives rev-vdW-DF2's value with shared crowding where it differs. Each cycle has its own list of steps, whose choice can change a carbon-bearing precursor's growth hundreds of times, and decide whether there is any. A full layer can jam, since a step's products need their whole size in it, which can give a false lack of growth. Growth can be very sensitive to those sizes: making one residue 7% smaller cut one cycle's a hundredfold, and giving fragments that differ only in H their own sizes, in place of one, moved some onsets by over 200 K, in several functionals alike. Growth counts as the film's where it's near its composition, the precursor doesn't go on depositing with its residues, and no one foreign solid stays favoured, with over one atom a nm² of its foreign elements on the face, through all the doses (in unlimited growth, the precursor's) of the last cycle, or of most of the last ones where they swing. One usually is after some dose, so a real film may be impure. Growth doesn't count as self-limited where a longer dose of the precursor, or of a co-reactant with Al or Zn, was found to raise the deposit steeply, to several layers. All four functionals put every checked deposition from a halide, a carbonyl or RuO4 too far uphill, by about half of its enthalpy's mean size, so a lack of growth, or etching, may be false even where they agree. This model missed our pass mark against published processes (70% of each outcome right, and temperatures within 50 K, better than guessing their median and 75% in order). So did an earlier version, whose cases guided its changes. It ran at its own doses, on flat faces, and is fitted to no case, but wasn't built blind to any. Growth counted, self-limited or not, at any temperature that the paper tried, unless one foreign solid stayed favoured. The figures are rev-vdW-DF2's. Its new cases are too few for a pass. Of 6 processes that grew the metal, it grew it in 3, but all of those are just old cases with one more dose. In 6 that grew an oxide or a nitride, it grew no metal, but nothing else either. For 7 precursors, its temperatures of decomposition were a mean 219 K from the published ones (42% of the absolute temperature; +162 K with its sign), or 120 K (23%; +40 K) if their carbon can become graphite, against 85 K for guessing their median. Many of the published ones are only upper bounds, and one is disputed. On the old cases, which are no test of the changes, it grew the metal in 19 of the 24 that did (RPBE in 4, and rev-vdW-DF2 in 2 if every adsorbate crowds every other), and wrongly in 3 of the 11 that didn't. It was off by 78 K (16%; +58 K) in 18 lowest reported temperatures of growth, against 47 K for guessing, and by 267 K (50%; +255 K) in 8 of decomposition, or 126 K (24%; +37 K) with graphite, against 86 K. Temperatures outside 50 to 650 °C count as those ends, and without graphite 9 of the 15 precursors didn't decompose below 650 °C. Most of the processes that grew the metal burn the ligands of Ru, Rh or Ir, and none confirms the model's growth from a chloride, or of a silicide or an aluminide. The model also missed our pass mark on published processes for Co, Cu, Ni, Pt, W and four nitrides, with no silicide or aluminide among them. They were listed beforehand, but the model was then changed after runs on closely related cycles, and a few weren't calculated. In rev-vdW-DF2 it grew the metal in 13 of 15 that did (7 if every adsorbate crowds every other, and 4 in RPBE), though two of those were only a Cu precursor's own decomposition. The count stayed at 13 until more of nitrogen's steps were added, which made it 14, but that came after these results had been seen, so the gain is no test. It grew the metal in just 2 of 12 more that had been set aside as poorer tests. It grew a conducting nitride in 2 of 10 that did, and only from 450 °C. Of 28 that gave an oxide, another nitride or nothing, it wrongly grew the conductor in 11 (4 with that crowding), and nothing in 14. With O₂ or O₃ as the only co-reactant, all 12 processes of Co, Cu, Ni and W really gave oxides, but it gave the metal in 7. It was off by a mean 122 K (23% of the absolute temperature; +89 K with its sign) in 11 lowest reported temperatures of growth, most of all on the nitrides, against 79 K for guessing their median. In 11 temperatures of decomposition, many only bounds and none on Cu or Ni, it was off by 264 K (51%; +264 K), or 135 K (26%; +84 K) with graphite, against 66 K. Those figures count as 650 °C the 2 that didn't grow below that, and the 7 that didn't decompose (1 with graphite)."], "members": [{"member": "Al(C2H5)3", "note": "The precursor's carbon has no sink in the model's main runs, so any that stays shuts the face, and limits the growth by assumption. A lack of deposition by the precursor alone, or a window's upper end, is therefore no sign that it's stable. In the other limit, if its carbon can also become graphite with no barrier, which may be too easy, the precursor alone still stops up to 650 °C in rev-vdW-DF2. Other residues, or fragments that don't reach bare C, can still shut the face, so that is no sign of stability either.", "rev-vdW-DF2": 0.0, "r²SCAN+rVV10": 0.0, "optB88-vdW": 0.0, "RPBE": 0.0}, {"member": "Al(CH3)2Cl and then H2", "note": "The precursor's carbon has no sink in the model's main runs, so any that stays shuts the face, and limits the growth by assumption. A lack of deposition by the precursor alone, or a window's upper end, is therefore no sign that it's stable. In the other limit, if its carbon can also become graphite with no barrier, which may be too easy, the precursor alone still stops up to 650 °C in rev-vdW-DF2. Other residues, or fragments that don't reach bare C, can still shut the face, so that is no sign of stability either. At 150 °C in rev-vdW-DF2 the cycles don't settle, but swing, and their mean is given. Such swings need the model's uniform layer, and may not be real. Near or below the simulated amounts of O*, DFT's layers rebuild the face or react, so their saturation is unsure, and a real face may go on reacting.", "rev-vdW-DF2": 0.0, "r²SCAN+rVV10": 0.0, "optB88-vdW": 0.0, "RPBE": 0.0}, {"member": "Al(CH3)3", "note": "The precursor's carbon has no sink in the model's main runs, so any that stays shuts the face, and limits the growth by assumption. A lack of deposition by the precursor alone, or a window's upper end, is therefore no sign that it's stable. In the other limit, if its carbon can also become graphite with no barrier, which may be too easy, the precursor alone still stops up to 650 °C in rev-vdW-DF2. Other residues, or fragments that don't reach bare C, can still shut the face, so that is no sign of stability either. At 150 °C in rev-vdW-DF2 the cycles don't settle, but swing, and their mean is given. Such swings need the model's uniform layer, and may not be real.", "rev-vdW-DF2": 0.0, "r²SCAN+rVV10": 0.0, "optB88-vdW": 0.0, "RPBE": 0.0}, {"member": "Al(CH3)3 and then H2", "note": "The precursor's carbon has no sink in the model's main runs, so any that stays shuts the face, and limits the growth by assumption. A lack of deposition by the precursor alone, or a window's upper end, is therefore no sign that it's stable. In the other limit, if its carbon can also become graphite with no barrier, which may be too easy, the precursor alone still stops up to 650 °C in rev-vdW-DF2. Other residues, or fragments that don't reach bare C, can still shut the face, so that is no sign of stability either. At 125 to 150 °C in rev-vdW-DF2 the cycles don't settle, but swing, and their mean is given. Such swings need the model's uniform layer, and may not be real. Near or below the simulated amounts of O*, DFT's layers rebuild the face or react, so their saturation is unsure, and a real face may go on reacting.", "rev-vdW-DF2": 0.0, "r²SCAN+rVV10": 0.0, "optB88-vdW": 0.0, "RPBE": 0.0}, {"member": "Al(CH3CH(CH2)CH3)3", "note": "The precursor's carbon has no sink in the model's main runs, so any that stays shuts the face, and limits the growth by assumption. A lack of deposition by the precursor alone, or a window's upper end, is therefore no sign that it's stable. In the other limit, if its carbon can also become graphite with no barrier, which may be too easy, the precursor alone still stops up to 650 °C in rev-vdW-DF2. Other residues, or fragments that don't reach bare C, can still shut the face, so that is no sign of stability either. At 125 to 150 °C in rev-vdW-DF2 the cycles don't settle, but swing, and their mean is given. Such swings need the model's uniform layer, and may not be real.", "rev-vdW-DF2": 0.0, "r²SCAN+rVV10": 0.0, "optB88-vdW": 0.0, "RPBE": 0.0}, {"member": "Al(N(CH3)2)3 and then H2", "note": "The precursor's carbon has no sink in the model's main runs, so any that stays shuts the face, and limits the growth by assumption. A lack of deposition by the precursor alone, or a window's upper end, is therefore no sign that it's stable. In the other limit, if its carbon can also become graphite with no barrier, which may be too easy, the precursor alone still stops up to 650 °C in rev-vdW-DF2. Other residues, or fragments that don't reach bare C, can still shut the face, so that is no sign of stability either. Near or below the simulated amounts of O*, DFT's layers rebuild the face or react, so their saturation is unsure, and a real face may go on reacting.", "rev-vdW-DF2": 0.0, "r²SCAN+rVV10": 0.0, "optB88-vdW": 0.0, "RPBE": 0.0}, {"member": "AlCl3 and then H2", "note": "The precursor's carbon has no sink in the model's main runs, so any that stays shuts the face, and limits the growth by assumption. A lack of deposition by the precursor alone, or a window's upper end, is therefore no sign that it's stable. In the other limit, if its carbon can also become graphite with no barrier, which may be too easy, the precursor alone still stops up to 650 °C in rev-vdW-DF2. Other residues, or fragments that don't reach bare C, can still shut the face, so that is no sign of stability either. Near or below the simulated amounts of O*, DFT's layers rebuild the face or react, so their saturation is unsure, and a real face may go on reacting.", "rev-vdW-DF2": 0.0, "r²SCAN+rVV10": 0.0, "optB88-vdW": 0.0, "RPBE": 0.0}, {"member": "AlH(CH3)2", "note": "The precursor's carbon has no sink in the model's main runs, so any that stays shuts the face, and limits the growth by assumption. A lack of deposition by the precursor alone, or a window's upper end, is therefore no sign that it's stable. In the other limit, if its carbon can also become graphite with no barrier, which may be too easy, the precursor alone still stops up to 650 °C in rev-vdW-DF2. Other residues, or fragments that don't reach bare C, can still shut the face, so that is no sign of stability either. Near or below the simulated amounts of Al(CH3)* and O*, DFT's layers rebuild the face or react, so their saturation is unsure, and a real face may go on reacting.", "rev-vdW-DF2": 0.0, "r²SCAN+rVV10": 0.0, "optB88-vdW": 0.0, "RPBE": 0.0}, {"member": "AlH3(N(CH3)3)", "note": "The precursor's carbon has no sink in the model's main runs, so any that stays shuts the face, and limits the growth by assumption. A lack of deposition by the precursor alone, or a window's upper end, is therefore no sign that it's stable. In the other limit, if its carbon can also become graphite with no barrier, which may be too easy, the precursor alone still stops up to 650 °C in rev-vdW-DF2. Other residues, or fragments that don't reach bare C, can still shut the face, so that is no sign of stability either. At 125 °C in rev-vdW-DF2; 400 °C in optB88-vdW the cycles don't settle, but swing, and their mean is given. Such swings need the model's uniform layer, and may not be real. Near or below the simulated amounts of O*, DFT's layers rebuild the face or react, so their saturation is unsure, and a real face may go on reacting.", "rev-vdW-DF2": 0.0, "r²SCAN+rVV10": 0.0, "optB88-vdW": 0.0, "RPBE": 0.0}, {"member": "AlI3 and then H2", "note": "The precursor's carbon has no sink in the model's main runs, so any that stays shuts the face, and limits the growth by assumption. A lack of deposition by the precursor alone, or a window's upper end, is therefore no sign that it's stable. In the other limit, if its carbon can also become graphite with no barrier, which may be too easy, the precursor alone still stops up to 650 °C in rev-vdW-DF2. Other residues, or fragments that don't reach bare C, can still shut the face, so that is no sign of stability either. Near or below the simulated amounts of O*, DFT's layers rebuild the face or react, so their saturation is unsure, and a real face may go on reacting.", "rev-vdW-DF2": 0.0, "r²SCAN+rVV10": 0.0, "optB88-vdW": 0.0, "RPBE": 0.0}], "agreement": {"margin": 25.0, "all methods but RPBE": {"on_each_member's_sign": {"agree": 0, "disagree": 0, "too_close_to_tell": 10}, "on_each_pair's_order": {"agree": 0, "disagree": 0, "too_close_to_tell": 45}}, "all methods": {"on_each_member's_sign": {"agree": 0, "disagree": 0, "too_close_to_tell": 10}, "on_each_pair's_order": {"agree": 0, "disagree": 0, "too_close_to_tell": 45}}, "r²SCAN+rVV10 against rev-vdW-DF2": {"on_each_member's_sign": {"agree": 0, "disagree": 0, "too_close_to_tell": 10}, "on_each_pair's_order": {"agree": 0, "disagree": 0, "too_close_to_tell": 45}, "mean_difference": 0.0, "mean_absolute_difference_as_percent_of_the_mean_size": null, "mean_absolute_difference_in_changes_between_members_as_percent_of_their_mean_size": null}, "optB88-vdW against rev-vdW-DF2": {"on_each_member's_sign": {"agree": 0, "disagree": 0, "too_close_to_tell": 10}, "on_each_pair's_order": {"agree": 0, "disagree": 0, "too_close_to_tell": 45}, "mean_difference": 0.0, "mean_absolute_difference_as_percent_of_the_mean_size": null, "mean_absolute_difference_in_changes_between_members_as_percent_of_their_mean_size": null}, "RPBE against rev-vdW-DF2": {"on_each_member's_sign": {"agree": 0, "disagree": 0, "too_close_to_tell": 10}, "on_each_pair's_order": {"agree": 0, "disagree": 0, "too_close_to_tell": 45}, "mean_difference": 0.0, "mean_absolute_difference_as_percent_of_the_mean_size": null, "mean_absolute_difference_in_changes_between_members_as_percent_of_their_mean_size": null}}}]}